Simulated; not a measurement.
{"property": "nucleation of a metal on a surface: a small cluster", "metal": "Pt", "atoms": 2, "substrate": "Si(111), with one H on each top Si atom", "series": ["Pt clusters on Si(111), with one H on each top Si atom, by the number of atoms", "Clusters of 2 atoms on Si(111), with one H on each top Si atom, by the metal", "Clusters of 2 Pt atoms, by the substrate"], "slab": "The slab was cut from the bulk crystal, with 3 bilayers and an H-capped back. The lowest bilayer and its H are held. Its cell has 72 atoms.", "method": "Plane-wave PAW DFT, with a dipole correction, a 2×2 k-mesh and 0.03 eV of Gaussian smearing, from which the energies are extrapolated to none. r²SCAN+rVV10 (cutoff 570 eV) chose the structures. PBEsol (510 eV) and rev-vdW-DF2 (510 eV) relaxed those again wherever they give a value, with no wider search. All are on r²SCAN+rVV10's lattice. HSE06+D3(BJ) (510 eV) gives single points on r²SCAN+rVV10's structures. In the DFT code each final energy had a search for lower electronic states with collinear spins, which doesn't try every magnetic order. There is no spin–orbit, zero-point or thermal term, and no vibrations were calculated. The free atom is in each method's lowest state, which needn't be the real atom's.", "search": "The learned potentials PET-MAD-S v1.6.0 and PET-OMat-S v1.0.0 (with D3) and a third one relaxed 486 random, grown and altered starts, some of them as deep as the lone adatom, and any that split or came within 4.3 Å of its periodic image was dropped. r²SCAN+rVV10 at 450 eV on a 1×1 k-mesh shifted off Γ began to relax 12 of their low structures, and went on with 6, of which 3 had the full settings. A potential also chose some of the relaxations' steps, but every structure here ends on DFT's own forces (at most 0.06 eV/Å, or 0.08 in the other relaxed methods). The lone adatom was relaxed from a structure that another search had found.", "definitions": "On the learned potentials most of this metal's clusters break bonds of this surface, so flat and heaped ones aren't compared. The energies are of the lowest structure that was met by relaxing clusters onto the surface, and include any reaction, so the binding against free atoms is only a lower bound. A positive binding is a gain.", "known_errors": "This method missed our own marks against measurements. In r²SCAN+rVV10, dimers' binding on metals had a median error of 47% (0.09 eV; always guessing the measured median gives 34%), too strong in 6 of 14, with the right sign in 10 of 11 changes over 0.1 eV. Lone atoms' binding, nearly all on metals, had a median error of 26% (0.53 eV; always guessing the measured median gives 15%), too strong in 21 of 26, with the right sign in 48 of 62 changes over 0.1 eV. Whether the flat cluster of six is the lower gave the observed wetting in 50 of 59 pairs, and wrongly said 'wets' in 9 and 'does not wet' in 0, while guessing that metals alone are wetted gets 50. No nitride, silica or passivated face was among these. A search of twice the effort from another seed, on 5 random pairs of this sort, ended over 0.1 eV lower for 3 of 10 structures and as much higher for 1 (by at most 0.6 eV, or 4% of that one's binding against free atoms).", "doubts": ["Some of these results are doubtful; see the notes after them."], "energies_eV": {"binding per atom, against lone adatoms": {"r²SCAN+rVV10": 0.15, "PBEsol": 0.12, "rev-vdW-DF2": 0.28, "HSE06+D3(BJ)": 0.14}, "energy per atom over the bulk metal": {"r²SCAN+rVV10": 1.04, "PBEsol": 0.77, "rev-vdW-DF2": 1.03}, "binding per atom, against free atoms": {"r²SCAN+rVV10": 5.07, "PBEsol": 5.64, "rev-vdW-DF2": 4.87, "HSE06+D3(BJ)": 4.77}}, "agreement_on_the_sign": {"binding per atom, against lone adatoms": "all 4 methods agree"}, "structures_in_r²SCAN+rVV10": {"surface_cell_ang": [[11.53, 0.0], [-5.77, 9.99]], "lowest": {"shape": "a line", "distances_between_neighbours_ang": [2.83], "each_atom's_nearest_in_the_slab_ang": ["Si 2.40, Si 2.41, Si 2.44, Si 2.45, Si 2.52, Si 2.53", "H 1.81, Si 2.34, Si 2.34, Si 2.40"], "heights_over_the_clean_slab's_highest_atom_but_H_ang": [0.06, 1.18], "slab_bonds_parted": {"Si–Si": 1}, "largest_move_of_a_slab_atom_but_H_ang": 0.71, "atoms'_Hirshfeld_moments_muB": [0.0, 0.0], "moment_of_the_cell_muB": 0.0, "highest_filled_and_lowest_empty_level_on_the_mesh_from_the_vacuum_eV": [-4.68, -3.9], "binding_within_the_cluster_lifted_off_and_frozen_eV": 2.25, "binding_of_that_frozen_cluster_to_the_slab_eV": 7.89, "distance_to_its_periodic_image_ang": 9.1, "atoms_from_its_middle_ang": ["Pt -0.90 0.94 -0.56", "Pt 0.90 -0.94 0.56"], "nearest_slab_atoms_ang": ["H 2.64 -1.18 0.96", "Si 1.27 0.22 -1.44", "Si -1.32 -1.37 -0.05", "Si 2.95 -1.17 -0.68", "Si -2.98 0.04 -1.37", "Si 1.07 2.38 -0.52", "Si -1.04 3.34 -1.32", "Si -3.05 2.28 -0.55", "H 1.33 2.48 0.95", "H -3.23 2.35 0.93", "H -2.28 -1.70 1.05"]}}, "states_in_HSE06+D3(BJ)": {"lowest": {"moment_of_the_cell_muB": 0.0, "highest_filled_and_lowest_empty_level_on_the_mesh_from_the_vacuum_eV": [-4.8, -3.7]}, "clean slab": {"band_edges_from_the_vacuum_on_a_3x3_mesh_through_Gamma_eV": [-5.15, -3.44]}}, "lone_adatom": {"binding_against_the_free_atom_eV": {"r²SCAN+rVV10": 4.92, "PBEsol": 5.52, "rev-vdW-DF2": 4.59, "HSE06+D3(BJ)": 4.63}, "in_r²SCAN+rVV10": {"each_atom's_nearest_in_the_slab_ang": ["Si 2.39, Si 2.39, Si 2.39, Si 2.41, Si 2.41, Si 2.41"], "heights_over_the_clean_slab's_highest_atom_but_H_ang": [-0.05], "largest_move_of_a_slab_atom_but_H_ang": 0.19, "atoms'_Hirshfeld_moments_muB": [0.0], "moment_of_the_cell_muB": 0.0, "highest_filled_and_lowest_empty_level_on_the_mesh_from_the_vacuum_eV": [-4.59, -3.8]}}, "free_atom's_unpaired_electrons": {"r²SCAN+rVV10": 2.0, "PBEsol": 2.0, "rev-vdW-DF2": 2.0, "HSE06+D3(BJ)": 2.0}, "bulk_metal_cohesive_energy_eV": {"r²SCAN+rVV10": 6.11, "PBEsol": 6.41, "rev-vdW-DF2": 5.9}, "clean_slab_in_r²SCAN+rVV10": {"band_edges_from_the_vacuum_on_a_3x3_mesh_through_Gamma_eV": [-4.92, -3.63]}, "notes_on_the_results": {"doubts": ["On the learned potentials, bonds of the slab parted under 100% of the clusters of four that were let down on it. Such structures are many, so a lower one may well have been missed, for the lone adatom too.", "The program questioned the state or energy of the free atom in PBEsol (fractionally_occupied_shell) and the free atom in rev-vdW-DF2 (fractionally_occupied_shell)."]}, "run_times": ["relaxations with a learned potential, and not DFT, 3 runs (73 to 74 atoms): 4 to 20 s each on one shared H100.", "search for a cluster's structures on the learned potential PET-MAD-S v1.6.0, 2 runs (73 to 74 atoms): 298 to 799 s each on 8 vCPUs (AMD EPYC).", "search for a cluster's structures on the learned potential PET-OMat-S v1.0.0, 2 runs (73 to 74 atoms): 146 to 409 s each on 8 vCPUs (AMD EPYC).", "r²SCAN+rVV10 points of a first look at a cluster, in the DFT code, 8 runs (73 to 74 atoms): 44 to 114 s each on 8 vCPUs (AMD EPYC, Intel Xeon).", "r²SCAN+rVV10 points of a first look at a cluster (first steps chosen on PET-MAD-S v1.6.0, corrected to them), in the DFT code, 4 runs (73 to 74 atoms): 49 to 237 s each on 8 vCPUs (AMD EPYC, Intel Xeon).", "r²SCAN+rVV10 points of a first look at a cluster (first steps chosen on PET-OMat-S v1.0.0, corrected to them), in the DFT code, 4 runs (73 to 74 atoms): 51 to 128 s each on 8 vCPUs (AMD EPYC, Intel Xeon).", "r²SCAN+rVV10 points that relax a cluster, in the DFT code, 4 runs (73 to 74 atoms): 13 to 25 s each on 8 vCPUs (AMD EPYC, Intel Xeon).", "r²SCAN+rVV10 points that relax a cluster (first steps chosen on PET-OMat-S v1.0.0, corrected to them), in the DFT code (74 atoms): 20 s on 8 vCPUs (AMD EPYC).", "r²SCAN+rVV10 points that relax a cluster, with the search for lower states, in the DFT code (74 atoms): 287 s on 16 vCPUs (Intel Xeon).", "r²SCAN+rVV10 points that relax a cluster, with the search for lower states (first steps chosen on PET-OMat-S v1.0.0, corrected to them), in the DFT code (74 atoms): 418 s on 16 vCPUs (Intel Xeon).", "search for a cluster's structures at the lone adatom's depth, on the learned potential PET-MAD-S v1.6.0 (74 atoms): 101 s on 16 vCPUs (AMD EPYC).", "search for a cluster's structures at the lone adatom's depth, on the learned potential PET-OMat-S v1.0.0 (74 atoms): 71 s on 16 vCPUs (AMD EPYC).", "r²SCAN+rVV10 points of a first look at a cluster (first steps chosen on PET-MAD-S v1.6.0, corrected to them), in the DFT code, 2 runs (74 atoms): 19 to 21 s each on one H100.", "r²SCAN+rVV10 points of a first look at a cluster (first steps chosen on PET-OMat-S v1.0.0, corrected to them), in the DFT code, 2 runs (74 atoms): 19 to 27 s each on one H100.", "r²SCAN+rVV10 points that relax a cluster (first steps chosen on PET-MAD-S v1.6.0, corrected to them), in the DFT code (74 atoms): 15 s on one H100.", "r²SCAN+rVV10 points that relax a cluster (first steps chosen on PET-OMat-S v1.0.0, corrected to them), in the DFT code (74 atoms): 15 s on one H100.", "r²SCAN+rVV10 points that relax a cluster, with the search for lower states (first steps chosen on PET-MAD-S v1.6.0, corrected to them), in the DFT code (74 atoms): 56 s on one H100.", "PBEsol points that relax a cluster, with the search for lower states (first steps chosen on PET-MAD-S v1.6.0, corrected to them), in the DFT code (74 atoms): 38 s on one H100.", "rev-vdW-DF2 points that relax a cluster, with the search for lower states (first steps chosen on PET-MAD-S v1.6.0, corrected to them), in the DFT code (74 atoms): 33 s on one H100.", "HSE06+D3(BJ) single point of a cluster on its slab, with the search for lower states, in the DFT code, 2 runs (73 to 74 atoms): 31 to 37 s each on one H100.", "r²SCAN+rVV10 single points of a cluster lifted off its slab, with the search for lower states, in the DFT code (2 atoms): 15 s on one H100.", "r²SCAN+rVV10 relaxation of a clean slab (72 atoms): 62 s on 16 vCPUs (AMD EPYC).", "test of whether clusters break a slab's bonds, on the learned potential PET-MAD-S v1.6.0 (76 atoms): 337 s on 4 vCPUs (AMD EPYC).", "test of whether clusters break a slab's bonds, on the learned potential PET-OMat-S v1.0.0 (76 atoms): 202 s on 4 vCPUs (AMD EPYC).", "drawing of a cluster's random starts, 5 runs (73 to 75 atoms): 2 to 3 s each on 4 vCPUs (AMD EPYC).", "r²SCAN+rVV10 points that relax a cluster (first steps chosen on PET-MAD-S v1.6.0, corrected to them), in the DFT code, 2 runs (73 atoms): 22 to 44 s each on 8 vCPUs (AMD EPYC).", "r²SCAN+rVV10 points that relax a cluster, with the search for lower states (first steps chosen on PET-MAD-S v1.6.0, corrected to them), in the DFT code (73 atoms): 274 s on 16 vCPUs (Intel Xeon).", "PBEsol relaxation of a clean slab, 2 runs (72 atoms): 11 to 63 s each on 16 vCPUs (AMD EPYC).", "PBEsol points that relax a cluster, with the search for lower states (first steps chosen on PET-MAD-S v1.6.0, corrected to them), in the DFT code (73 atoms): 81 s on 16 vCPUs (AMD EPYC).", "rev-vdW-DF2 relaxation of a clean slab, 2 runs (72 atoms): 18 to 55 s each on 16 vCPUs (AMD EPYC).", "rev-vdW-DF2 points that relax a cluster, with the search for lower states (first steps chosen on PET-MAD-S v1.6.0, corrected to them), in the DFT code (73 atoms): 131 s on 16 vCPUs (AMD EPYC).", "HSE06+D3(BJ) single point of a cluster on its slab, with the search for lower states, in the DFT code (73 atoms): 24 s on one H200.", "r²SCAN+rVV10 points that relax a cluster, with the search for lower states, in the DFT code (73 atoms): 16 s on one H100.", "PBEsol points that relax a cluster, with the search for lower states, in the DFT code (73 atoms): 14 s on one H100.", "rev-vdW-DF2 points that relax a cluster, with the search for lower states, in the DFT code (73 atoms): 14 s on one H100.", "r²SCAN+rVV10 single point of a clean slab, with the search for lower states, in the DFT code (72 atoms): 57 s on 16 vCPUs (AMD EPYC).", "r²SCAN+rVV10 states of a free atom in the DFT code (1 atoms): 323 s on 8 vCPUs (AMD EPYC).", "r²SCAN+rVV10 relaxation of a bulk metal in the DFT code (1 atoms): 10 s on 8 vCPUs (AMD EPYC).", "r²SCAN+rVV10 single point of a clean slab, for its band edges, in the DFT code (72 atoms): 10 s on one H200.", "PBEsol single point of a clean slab, with the search for lower states, in the DFT code (72 atoms): 51 s on 16 vCPUs (AMD EPYC).", "PBEsol states of a free atom in the DFT code (1 atoms): 22 s on 8 vCPUs (AMD EPYC).", "PBEsol relaxation of a bulk metal in the DFT code (1 atoms): 7 s on 8 vCPUs (AMD EPYC).", "rev-vdW-DF2 single point of a clean slab, with the search for lower states, in the DFT code (72 atoms): 53 s on 16 vCPUs (AMD EPYC).", "rev-vdW-DF2 states of a free atom in the DFT code (1 atoms): 52 s on 8 vCPUs (AMD EPYC).", "rev-vdW-DF2 relaxation of a bulk metal in the DFT code (1 atoms): 14 s on 8 vCPUs (AMD EPYC).", "HSE06+D3(BJ) single point of a clean slab, with the search for lower states, in the DFT code (72 atoms): 27 s on one H200.", "HSE06+D3(BJ) states of a free atom in the DFT code (1 atoms): 70 s on 8 vCPUs (AMD EPYC).", "HSE06+D3(BJ) single point of a clean slab, for its band edges, in the DFT code (72 atoms): 11 s on one H100."]}